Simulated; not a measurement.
{"formula": "BeS", "space_group": "P6_3mc", "property": "infrared spectrum", "method": {"name": "r²SCAN, from the harmonic vibrations at Γ and the Born charges", "program": "dft", "known_error": "In our tests of r²SCAN on 200 measured infrared and Raman lines of 41 crystals, half of the frequencies were within 1.6% and nine in ten within 7%, soft ones worst, but no intensity was compared with a measurement."}, "notes": ["By symmetry, the optical modes are 14E2, seen in Raman spectra alone; 13A1 + 13E1, seen in both Raman and infrared spectra; and 14B1, seen in neither.", "Only a few kinds of bond are examined in naming a mode's motion, so it may also stretch others.", "The lines are at their harmonic, transverse frequencies. Stability away from Γ wasn't calculated. Intensities are areas, averaged over directions and for a mole of the formula as it's written. A relative one has the largest as 100, and is null where symmetry forbids the line. Brackets give the direction of the field that is absorbed. Only the main shares of the kinetic energy are given.", "The remaining notes are on the crystal's structure and ground state.", "The gap in r²SCAN is typically 20 to 30% too narrow, by our tests."], "structure": {"cell": {"a": 3.442, "c": 39.393}, "sites": [["Be", "2a", 0, 0, 0], ["Be", "2a", 0, 0, 0.2141], ["Be", "2b", "1/3", "2/3", 0.0714], ["Be", "2b", "1/3", "2/3", 0.2855], ["Be", "2b", "1/3", "2/3", 0.4286], ["Be", "2b", "1/3", "2/3", 0.6428], ["Be", "2b", "1/3", "2/3", 0.857], ["S", "2a", 0, 0, 0.0535], ["S", "2a", 0, 0, 0.2677], ["S", "2b", "1/3", "2/3", 0.1249], ["S", "2b", "1/3", "2/3", 0.339], ["S", "2b", "1/3", "2/3", 0.4821], ["S", "2b", "1/3", "2/3", 0.6963], ["S", "2b", "1/3", "2/3", 0.9107]], "relaxed_in": "r²SCAN", "starting_structure": "a guess, made by putting other elements into another crystal's structure, and relaxing or resizing it with learned potentials"}, "values": {"infrared_active_lines": 26, "strongest_line_cm-1": 564, "its_intensity_km_per_mol": 762, "total_intensity_km_per_mol": 1151, "highest_polar_longitudinal_frequency_cm-1": 673, "lines": [{"frequency_cm-1": 42, "symmetry": "E2", "relative_intensity": null, "raman_active": true, "kinetic_energy": "S 78%, Be 22%"}, {"frequency_cm-1": 43, "symmetry": "E2", "relative_intensity": null, "raman_active": true, "kinetic_energy": "S 78%, Be 22%"}, {"frequency_cm-1": 80, "symmetry": "B1", "relative_intensity": null, "raman_active": false, "kinetic_energy": "S 79%, Be 21%"}, {"frequency_cm-1": 81, "symmetry": "B1", "relative_intensity": null, "raman_active": false, "kinetic_energy": "S 79%, Be 21%"}, {"frequency_cm-1": 81, "symmetry": "E1 (⊥ c)", "relative_intensity": 0, "raman_active": true, "kinetic_energy": "S 78%, Be 22%"}, {"frequency_cm-1": 82, "symmetry": "E1 (⊥ c)", "relative_intensity": 0, "raman_active": true, "kinetic_energy": "S 78%, Be 22%"}, {"frequency_cm-1": 114, "symmetry": "E2", "relative_intensity": null, "raman_active": true, "kinetic_energy": "S 79%, Be 21%"}, {"frequency_cm-1": 115, "symmetry": "E2", "relative_intensity": null, "raman_active": true, "kinetic_energy": "S 79%, Be 21%"}, {"frequency_cm-1": 139, "symmetry": "E1 (⊥ c)", "relative_intensity": 0, "raman_active": true, "kinetic_energy": "S 79%, Be 21%"}, {"frequency_cm-1": 140, "symmetry": "E1 (⊥ c)", "relative_intensity": 0, "raman_active": true, "kinetic_energy": "S 79%, Be 21%"}, {"frequency_cm-1": 156, "symmetry": "E2", "relative_intensity": null, "raman_active": true, "kinetic_energy": "S 80%, Be 20%"}, {"frequency_cm-1": 157, "symmetry": "A1 (∥ c)", "relative_intensity": 0, "raman_active": true, "kinetic_energy": "S 80%, Be 20%"}, {"frequency_cm-1": 157, "symmetry": "E2", "relative_intensity": null, "raman_active": true, "kinetic_energy": "S 80%, Be 20%"}, {"frequency_cm-1": 158, "symmetry": "A1 (∥ c)", "relative_intensity": 0, "raman_active": true, "kinetic_energy": "S 80%, Be 20%"}, {"frequency_cm-1": 166, "symmetry": "E1 (⊥ c)", "relative_intensity": 0, "raman_active": true, "kinetic_energy": "S 80%, Be 20%"}, {"frequency_cm-1": 167, "symmetry": "E1 (⊥ c)", "relative_intensity": 0, "raman_active": true, "kinetic_energy": "S 80%, Be 20%"}, {"frequency_cm-1": 170, "symmetry": "E2", "relative_intensity": null, "raman_active": true, "kinetic_energy": "S 80%, Be 20%"}, {"frequency_cm-1": 227, "symmetry": "B1", "relative_intensity": null, "raman_active": false, "kinetic_energy": "S 83%, Be 17%"}, {"frequency_cm-1": 229, "symmetry": "B1", "relative_intensity": null, "raman_active": false, "kinetic_energy": "S 83%, Be 17%"}, {"frequency_cm-1": 288, "symmetry": "A1 (∥ c)", "relative_intensity": 0, "raman_active": true, "kinetic_energy": "S 87%"}, {"frequency_cm-1": 289, "symmetry": "A1 (∥ c)", "relative_intensity": 0, "raman_active": true, "kinetic_energy": "S 87%"}, {"frequency_cm-1": 335, "symmetry": "B1", "relative_intensity": null, "raman_active": false, "kinetic_energy": "S 92%"}, {"frequency_cm-1": 337, "symmetry": "B1", "relative_intensity": null, "raman_active": false, "kinetic_energy": "S 92%"}, {"frequency_cm-1": 367, "symmetry": "A1 (∥ c)", "relative_intensity": 0, "raman_active": true, "kinetic_energy": "S 97%"}, {"frequency_cm-1": 368, "symmetry": "A1 (∥ c)", "relative_intensity": 0, "raman_active": true, "kinetic_energy": "S 97%"}, {"frequency_cm-1": 378, "symmetry": "B1", "relative_intensity": null, "raman_active": false, "kinetic_energy": "S 100%"}, {"frequency_cm-1": 538, "symmetry": "E1 (⊥ c)", "relative_intensity": 0, "raman_active": true, "kinetic_energy": "Be 80%, S 20%", "motion": "stretches Be–S"}, {"frequency_cm-1": 538, "symmetry": "E2", "relative_intensity": null, "raman_active": true, "kinetic_energy": "Be 80%, S 20%", "motion": "stretches Be–S"}, {"frequency_cm-1": 543, "symmetry": "E1 (⊥ c)", "relative_intensity": 0, "raman_active": true, "kinetic_energy": "Be 80%, S 20%", "motion": "stretches Be–S"}, {"frequency_cm-1": 544, "symmetry": "E2", "relative_intensity": null, "raman_active": true, "kinetic_energy": "Be 80%, S 20%", "motion": "stretches Be–S"}, {"frequency_cm-1": 545, "symmetry": "E2", "relative_intensity": null, "raman_active": true, "kinetic_energy": "Be 80%, S 20%", "motion": "stretches Be–S"}, {"frequency_cm-1": 547, "symmetry": "E1 (⊥ c)", "relative_intensity": 0, "raman_active": true, "kinetic_energy": "Be 79%, S 21%", "motion": "stretches Be–S"}, {"frequency_cm-1": 548, "symmetry": "E1 (⊥ c)", "relative_intensity": 0, "raman_active": true, "kinetic_energy": "Be 79%, S 21%", "motion": "stretches Be–S"}, {"frequency_cm-1": 552, "symmetry": "E2", "relative_intensity": null, "raman_active": true, "kinetic_energy": "Be 79%, S 21%", "motion": "stretches Be–S"}, {"frequency_cm-1": 553, "symmetry": "E2", "relative_intensity": null, "raman_active": true, "kinetic_energy": "Be 79%, S 21%", "motion": "stretches Be–S"}, {"frequency_cm-1": 557, "symmetry": "E1 (⊥ c)", "relative_intensity": 0, "raman_active": true, "kinetic_energy": "Be 78%, S 22%", "motion": "stretches Be–S"}, {"frequency_cm-1": 558, "symmetry": "E1 (⊥ c)", "relative_intensity": 0, "raman_active": true, "kinetic_energy": "Be 78%, S 22%", "motion": "stretches Be–S"}, {"frequency_cm-1": 562, "symmetry": "E2", "relative_intensity": null, "raman_active": true, "kinetic_energy": "Be 78%, S 22%", "motion": "stretches Be–S"}, {"frequency_cm-1": 562, "symmetry": "E2", "relative_intensity": null, "raman_active": true, "kinetic_energy": "Be 78%, S 22%", "motion": "stretches Be–S"}, {"frequency_cm-1": 563, "symmetry": "A1 (∥ c)", "relative_intensity": 51, "raman_active": true, "kinetic_energy": "Be 78%, S 22%", "motion": "stretches Be–S"}, {"frequency_cm-1": 564, "symmetry": "E1 (⊥ c)", "relative_intensity": 100, "raman_active": true, "kinetic_energy": "Be 78%, S 22%", "motion": "stretches Be–S"}, {"frequency_cm-1": 615, "symmetry": "B1", "relative_intensity": null, "raman_active": false, "kinetic_energy": "Be 100%", "motion": "stretches Be–S"}, {"frequency_cm-1": 618, "symmetry": "A1 (∥ c)", "relative_intensity": 0, "raman_active": true, "kinetic_energy": "Be 97%", "motion": "stretches Be–S"}, {"frequency_cm-1": 621, "symmetry": "A1 (∥ c)", "relative_intensity": 0, "raman_active": true, "kinetic_energy": "Be 97%", "motion": "stretches Be–S"}, {"frequency_cm-1": 629, "symmetry": "B1", "relative_intensity": null, "raman_active": false, "kinetic_energy": "Be 92%", "motion": "stretches Be–S"}, {"frequency_cm-1": 631, "symmetry": "B1", "relative_intensity": null, "raman_active": false, "kinetic_energy": "Be 92%", "motion": "stretches Be–S"}, {"frequency_cm-1": 642, "symmetry": "A1 (∥ c)", "relative_intensity": 0, "raman_active": true, "kinetic_energy": "Be 87%", "motion": "stretches Be–S"}, {"frequency_cm-1": 644, "symmetry": "A1 (∥ c)", "relative_intensity": 0, "raman_active": true, "kinetic_energy": "Be 87%", "motion": "stretches Be–S"}, {"frequency_cm-1": 654, "symmetry": "B1", "relative_intensity": null, "raman_active": false, "kinetic_energy": "Be 83%, S 17%", "motion": "stretches Be–S"}, {"frequency_cm-1": 656, "symmetry": "B1", "relative_intensity": null, "raman_active": false, "kinetic_energy": "Be 83%, S 17%", "motion": "stretches Be–S"}, {"frequency_cm-1": 664, "symmetry": "A1 (∥ c)", "relative_intensity": 0, "raman_active": true, "kinetic_energy": "Be 80%, S 20%", "motion": "stretches Be–S"}, {"frequency_cm-1": 665, "symmetry": "A1 (∥ c)", "relative_intensity": 0, "raman_active": true, "kinetic_energy": "Be 80%, S 20%", "motion": "stretches Be–S"}, {"frequency_cm-1": 671, "symmetry": "B1", "relative_intensity": null, "raman_active": false, "kinetic_energy": "Be 79%, S 21%", "motion": "stretches Be–S"}, {"frequency_cm-1": 672, "symmetry": "B1", "relative_intensity": null, "raman_active": false, "kinetic_energy": "Be 79%, S 21%", "motion": "stretches Be–S"}]}, "ground_state": {"method": "r²SCAN", "program": "dft", "energy_above_hull_meV_per_atom": 0, "magnetic_order": "none"}, "notes_on_the_results": {"notes": ["The Born charges, as means over directions and each element's atoms, are 1.66 for Be and −1.66 for S."]}, "run_times": {"this_property": ["r²SCAN DFPT Γ-point phonons, permittivity and Born charges with their ground state (28 atoms, 49 k-points, further k-points of its own for the field's response): 84 s on 16 vCPUs (AMD EPYC)."]}}